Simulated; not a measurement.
{"formula": "LiBa2GaO4", "space_group": "P2_1/m", "property": "orbital make-up of the electronic states", "method": {"name": "r²SCAN, with Löwdin's projections of the states", "program": "our DFT code", "known_error": "In our tests on 61 crystals, our DFT code and VASP agreed within 0.05 eV on a centre and 1 point on a share nine times in ten, but another choice of orbitals often changes a share by 10 to 60% of itself, and typically moves a centre by 0.1 eV, or by 0.3 for an early metal's d and 0.7 for a metal's p."}, "notes": ["Our DFT code projects the states on free atoms' orbitals, made orthogonal by Löwdin's method, and our own script averages over energy, so counts and shares are approximate.", "A shell's centre is the mean energy of the middle 80% of its filled states, over all its element's atoms, and its marks are the means around their 10% and 90% points. Its count includes its share of the bonds, so a formally empty shell has one too.", "What a shell has below the lowest energy that is counted, as in the 2s bands of N, O and F, is left out, so its count can be short.", "Energies are from the valence-band top, and states are counted down to −12 eV, or −17 for Ba 5p and Ga 4s. A shell may have gaps between its marks, so its centre is a mean and needn't be a level. Weight in a distant band can pull a mark far out, and the centre too.", "The shares of the highest filled and the lowest empty state are means over any states that are degenerate with them. Those within 0.3 eV can differ, since a flatter band nearby can outweigh that state.", "The rest of the states lies in shells that aren't named, such as most elements' outer s, or in no orbital, as between the atoms. Most metals' empty p shells aren't projected on, so their neighbours' counts and shares take in part of that weight.", "The empty d shell of Ba is projected on for the shares, and not for the counts.", "The d shell of Ba is wide enough to take in part of the neighbours' states, so its weight in the filled states can be too high.", "These states are calculated without spin–orbit coupling, which would split Ba 5p.", "The remaining notes are on the crystal's structure and ground state.", "The gap in r²SCAN is typically 20 to 30% too narrow, by our tests."], "structure": {"cell": {"a": 6.226, "b": 5.846, "c": 7.249, "beta": 109.75}, "sites": [["Li", "2e", 0.1647, 0.25, 0.3545], ["Ba", "2e", 0.703, 0.25, 0.4193], ["Ba", "2e", 0.767, 0.25, 0.9412], ["Ga", "2e", 0.2135, 0.25, 0.793], ["O", "2e", 0.3857, 0.25, 0.0577], ["O", "2e", 0.3826, 0.25, 0.6196], ["O", "4f", 0.0142, 0.0036, 0.7362]], "relaxed_in": "r²SCAN", "starting_structure": "a guess, made by putting other elements into another crystal's structure, and relaxing or resizing it with learned potentials"}, "values": {"filled_shells": {"Ba 5p": {"electrons_per_atom": 5.9, "centre_eV": -10.66, "lower_mark_eV": -11.1, "upper_mark_eV": -9.8}, "Ga 4s": {"electrons_per_atom": 0.5, "centre_eV": -4.73, "lower_mark_eV": -6.7, "upper_mark_eV": -4.6}, "Ga 4p": {"electrons_per_atom": 0.8, "centre_eV": -2.49, "lower_mark_eV": -5.5, "upper_mark_eV": -1.9}, "O 2p": {"electrons_per_atom": 5.3, "centre_eV": -1.33, "lower_mark_eV": -3.4, "upper_mark_eV": -0.4}}, "shares_within_0.3_eV_of_the_valence_band_top_percent": {"O 2p": 94, "Ba 5d": 2, "the rest": 4}, "shares_within_0.3_eV_of_the_conduction_band_bottom_percent": {"Ba 5d": 76, "O 2p": 5, "Ga 4p": 3, "Ga 4s": 1, "the rest": 15}, "shares_of_the_highest_filled_state_percent": {"O 2p": 96, "Ba 5d": 1, "the rest": 3}, "shares_of_the_lowest_empty_state_percent": {"Ba 5d": 88, "O 2p": 5, "Ga 4p": 3, "the rest": 4}}, "ground_state": {"method": "r²SCAN", "program": "our DFT code", "energy_above_hull_meV_per_atom": 0, "magnetic_order": "none"}, "notes_on_the_results": {"notes": ["The highest energy at which Ba 5p holds most of the states is −10.08 eV, and the next band begins 5.15 eV above that."]}, "run_times": {"this_property": ["Our DFT code, r²SCAN single point with density of states, 2 runs (16 atoms, 100 k-points, 800-point k-mesh for the density of states): 39 to 86 s each on 16 vCPUs (Intel Xeon).", "Of these, the runs added for the analysis of the shells (methods run: r²SCAN) used 23 vCPU-minutes.", "Of these, the runs added for the analysis of the band edges (methods run: r²SCAN) used 10 vCPU-minutes.", "A calculation may also rest on runs that weren't added for it."]}}